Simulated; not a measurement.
{"formula": "RbCmS4", "space_group": "P4/nbm", "property": "Bader charges", "method": {"name": "r²SCAN+rVV10, with Bader's analysis of the density", "program": "our DFT code", "known_error": "In our tests on over 100 crystals, our DFT code's and VASP's mean charges of an element differed by 0.01 e in the median, and by about 0.3 e at most, in perchlorates, where our DFT code's match a calculation with all the electrons."}, "notes": ["A Bader charge is not an oxidation state: in a salt it's usually smaller, and in an alloy it also counts how the atoms share the space.", "Our own script averages the atoms' charges, and gives any maximum of the density on a bond between two like atoms of a non-metal or metalloid to those atoms.", "The values leave out spin–orbit coupling.", "The remaining notes are on the crystal's structure and ground state.", "Nearly all the compounds of Cm from which the hull is built are copies of like elements' compounds, so a missing competing phase is likelier than usual.", "The gap in r²SCAN+rVV10 is typically 20 to 30% too narrow, by our tests.", "r²SCAN+rVV10 can choose the wrong magnetic order, or give one to a crystal that really has none."], "values": {"mean_charges_e": {"Rb": 0.82, "Cm": 1.82, "S": -0.66}, "mean_basin_volumes_Å3": {"Rb": 27.8, "Cm": 18.7, "S": 25.3}}, "structure": {"origin_choice": 2, "cell": {"a": 5.997, "c": 8.214}, "sites": [["Rb", "2a", 0.25, 0.25, 0], ["Cm", "2b", 0.25, 0.25, 0.5], ["S", "8m", 0.1259, 0.8741, 0.2985]], "relaxed_in": "r²SCAN+rVV10", "starting_structure": "a guess, made by putting other elements into another crystal's structure, with its cell estimated from like compounds, by learned potentials and a fit to DFT's volumes"}, "ground_state": {"method": "r²SCAN+rVV10", "program": "our DFT code", "energy_above_hull_meV_per_atom": 2, "magnetic_order": "antiferromagnetic"}, "run_times": {"this_property": ["Our DFT code, r²SCAN+rVV10 single point with Bader charges (12 atoms, 150 k-points, spin-polarised): 36 s on 16 vCPUs (Intel Xeon)."]}}